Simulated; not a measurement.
{"formula": "KCd2AtO6", "space_group": "R3", "property": "band gap", "method": {"name": "HSE06, without phonons or spin–orbit coupling, but for the values that name the coupling", "program": "dft", "known_error": "In our tests on 31 oxides and halides of Zn, Cd, Ga, In, Ge, Sn or Sb, HSE06's gap was nearly always narrower than the measured one, by 0.55 eV on average."}, "notes": ["HSE06's band edges were sought on its k-mesh, at points where the ground state's bands lie at or near their edges, and where its own levels pointed to a narrower gap. So a place that symmetry doesn't fix is usually taken from those bands, and is only rough.", "The change that spin–orbit coupling makes to the gap is from HSE06 made self-consistent with it.", "Coordinates of k are in the reciprocal axes of the conventional cell.", "The remaining notes are on the crystal's structure and ground state.", "Nearly all the compounds of At from which the hull is built are copies of like elements' compounds, so a missing competing phase is likelier than usual.", "Spin–orbit coupling, left out unless a result names it, is strong in At. In our r²SCAN tests it raised four astatides' formation energies by 0.2 eV per At atom, lowered KAtF₄'s by as much, and narrowed the astatides' gaps by up to 0.9 eV."], "structure": {"cell": {"a": 5.811, "c": 15.538}, "sites": [["K", "3a", 0, 0, 0], ["Cd", "3a", 0, 0, 0.2124], ["Cd", "3a", 0, 0, 0.7273], ["At", "3a", 0, 0, 0.5221], ["O", "9b", 0.039, 0.3692, 0.1209], ["O", "9b", 0.0907, 0.7083, 0.2705]], "relaxed_in": "r²SCAN", "starting_structure": "a guess, made by putting other elements into another crystal's structure, with its cell estimated from like compounds, by learned potentials and a fit to DFT's volumes"}, "values": {"band_gap_eV": 1.77, "gap_type": "indirect", "valence_top_at": "near k = (0, 0, 0.51)", "conduction_bottom_at": "Γ", "least_direct_gap_eV": 1.81, "least_direct_gap_at": "Γ", "band_gap_with_spin_orbit_eV": 1.79, "least_direct_gap_with_spin_orbit_eV": 1.84}, "ground_state": {"method": "r²SCAN", "program": "dft", "energy_above_hull_meV_per_atom": 94, "band_gap_eV": 0.77, "band_gap_with_spin_orbit_eV": 0.79, "magnetic_order": "none"}, "notes_on_the_results": {"notes": ["At their nearest, the two edges' k-points lie 0.21 Å⁻¹ apart.", "The coupling changes the ground state's gap by at most a third, and on average narrows its direct gaps by under a third of the least one, so the bands are taken not to be inverted by it."]}, "run_times": {"this_property": ["HSE06 single point with band energies (10 atoms, 100 k-points, bands at 4 k-points): 98 s on 16 vCPUs (Intel Xeon).", "HSE06+SOC single point with band energies (10 atoms, 100 k-points, bands at 1 k-point): 5.2 min on 16 vCPUs (Intel Xeon).", "Together these used 1.8 vCPU-hours."]}}